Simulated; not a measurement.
{"series": "Clusters of 4 atoms on bare MgO(100)", "what_changes": "the metal", "about": "These values are gathered from the members' own records, and the series may have further members that aren't given here. A pair of members is compared in the methods that have both. The methods disagree on it if two put it in opposite orders, each by more than any stated margin, and it's otherwise too close to tell if one is within that margin. Signs are counted likewise. A percentage is null where the mean size is within the margin. Agreement between methods doesn't show that they're right.", "quantities": [{"quantity": "heaped less flat, for the whole cluster (positive if flat is lower), in eV", "methods_and_checks": ["Slab DFT in our DFT code, on the lowest flat and heaped clusters that a search with learned potentials and DFT found. Each semilocal method relaxed those, and any hybrid's or VASP's values are single points. A positive binding is a gain. One that breaks or much stretches a bond of the slab counts as reacted, and is used only where no other was found, or where most clusters react. A cluster is heaped if an atom sits on top of others, or stands over 1.2 Å above one and clearly further from the slab, so an upright one counts. Any other is called flat, and can be tilted, puckered or even three-dimensional. Either may be a saddle. This method missed our own marks against measurements. In r²SCAN+rVV10, dimers' binding on metals had a median error of 47% (0.09 eV; always guessing the measured median gives 34%), too strong in 6 of 14, with the right sign in 10 of 11 changes over 0.1 eV. Lone atoms' binding, nearly all on metals, had a median error of 26% (0.53 eV; always guessing the measured median gives 15%), too strong in 21 of 26, with the right sign in 48 of 62 changes over 0.1 eV. Whether the flat cluster of six is the lower gave the observed wetting in 50 of 59 pairs, and wrongly said 'wets' in 9 and 'does not wet' in 0, while guessing that metals alone are wetted gets 50. No nitride, silica or passivated face was among these. The search can miss a form's lowest cluster, and the slab, its mesh or a sheet's cell can be too small. A search of twice the effort from another seed, on 25 random pairs whose surface mostly stays intact, ended over 0.1 eV lower for 8 of 129 structures and as much higher for 1 (by at most 1.2 eV, or 11% of that one's binding against free atoms). It found 6 forms that the first hadn't, and missed 3. With a denser mesh (and a metal one layer thicker) or a wider sheet, the binding per atom of 12 clusters of four against free atoms moved by at most 0.09 eV (2%). Heaped less flat moved by at most 0.11 eV (10% of its mean size), but for one case whose new search missed the lowest heap, by 2.0 eV."], "members": [{"member": "Ag", "r²SCAN+rVV10": 0.0, "PBEsol": -0.11, "rev-vdW-DF2": -0.07, "HSE06+D3(BJ)": 0.16}, {"member": "Al", "r²SCAN+rVV10": 0.75, "PBEsol": 0.72, "HSE06+D3(BJ)": 0.83}, {"member": "Au", "note": "Its flat form's atoms differ in height by 1.0 Å, so that form isn't a level layer. Its own record lists doubts.", "r²SCAN+rVV10": -0.59, "PBEsol": -0.62, "rev-vdW-DF2": -0.58, "HSE06+D3(BJ)": -0.47}, {"member": "Bi", "r²SCAN+rVV10": -1.37, "PBEsol": -1.7, "rev-vdW-DF2": -1.54, "HSE06+D3(BJ)": -1.35}, {"member": "Co", "note": "Its flat form's atoms differ in height by 1.1 Å, so that form isn't a level layer. Its own record lists doubts.", "r²SCAN+rVV10": -0.42, "PBEsol": -0.55, "rev-vdW-DF2": -0.57, "HSE06+D3(BJ)": -0.21}, {"member": "Cu", "note": "Its flat form's atoms differ in height by 0.9 Å, so that form isn't a level layer.", "r²SCAN+rVV10": -0.14, "PBEsol": -0.14, "rev-vdW-DF2": -0.16, "HSE06+D3(BJ)": -0.01}, {"member": "Fe", "note": "Its own record lists doubts.", "r²SCAN+rVV10": 0.01, "PBEsol": -0.5, "rev-vdW-DF2": -0.52, "HSE06+D3(BJ)": 0.46}, {"member": "In", "r²SCAN+rVV10": 1.09, "PBEsol": 0.98, "rev-vdW-DF2": 0.92, "HSE06+D3(BJ)": 1.14}, {"member": "Ir", "note": "Its flat form's atoms differ in height by 0.9 Å, so that form isn't a level layer.", "r²SCAN+rVV10": -0.97, "PBEsol": -1.16, "rev-vdW-DF2": -1.13, "HSE06+D3(BJ)": -0.77}, {"member": "Mg", "note": "Its own record lists doubts.", "r²SCAN+rVV10": -0.12, "PBEsol": -0.34, "rev-vdW-DF2": -0.43, "HSE06+D3(BJ)": -0.07}, {"member": "Mn", "note": "Its own record lists doubts.", "r²SCAN+rVV10": -0.03, "PBEsol": -0.32, "rev-vdW-DF2": -0.34, "HSE06+D3(BJ)": 0.2}, {"member": "Mo", "note": "Its own record lists doubts.", "r²SCAN+rVV10": 0.89, "PBEsol": 0.79, "rev-vdW-DF2": 0.59, "HSE06+D3(BJ)": 1.42}, {"member": "Nb", "note": "Its own record lists doubts.", "r²SCAN+rVV10": 1.45, "PBEsol": 1.52, "rev-vdW-DF2": 1.27, "HSE06+D3(BJ)": 1.71}, {"member": "Ni", "note": "Its own record lists doubts.", "r²SCAN+rVV10": -0.41, "PBEsol": -0.47, "rev-vdW-DF2": -0.55, "HSE06+D3(BJ)": 0.19}, {"member": "Pt", "note": "Its flat form's atoms differ in height by 0.9 Å, so that form isn't a level layer. Its own record lists doubts.", "r²SCAN+rVV10": -1.79, "PBEsol": -1.69, "rev-vdW-DF2": -1.48, "HSE06+D3(BJ)": -1.98}, {"member": "Re", "note": "Its own record lists doubts.", "r²SCAN+rVV10": 0.86, "PBEsol": 0.62, "rev-vdW-DF2": 0.47, "HSE06+D3(BJ)": 0.83}, {"member": "Rh", "r²SCAN+rVV10": -0.31, "PBEsol": -0.71, "rev-vdW-DF2": -0.72, "HSE06+D3(BJ)": 0.03}, {"member": "Ru", "note": "Its own record lists doubts.", "r²SCAN+rVV10": -0.11, "PBEsol": 0.84, "rev-vdW-DF2": 0.68, "HSE06+D3(BJ)": -0.35}, {"member": "Sb", "r²SCAN+rVV10": -1.32, "PBEsol": -1.35, "rev-vdW-DF2": -1.37, "HSE06+D3(BJ)": -0.99}, {"member": "Sn", "note": "Its flat form's atoms differ in height by 0.8 Å, so that form isn't a level layer. Its own record lists doubts.", "r²SCAN+rVV10": 1.55, "PBEsol": 1.62, "rev-vdW-DF2": 1.55, "HSE06+D3(BJ)": 1.62}, {"member": "Ta", "r²SCAN+rVV10": 0.76, "PBEsol": 1.01, "rev-vdW-DF2": 0.83, "HSE06+D3(BJ)": 0.88}, {"member": "Ti", "r²SCAN+rVV10": 0.75, "PBEsol": 1.32, "rev-vdW-DF2": 1.03, "HSE06+D3(BJ)": 1.12}, {"member": "W", "note": "Its flat form's atoms differ in height by 0.9 Å, so that form isn't a level layer. Its own record lists doubts.", "r²SCAN+rVV10": 0.38, "PBEsol": 0.32, "rev-vdW-DF2": 0.21, "HSE06+D3(BJ)": 0.7}, {"member": "Zn", "r²SCAN+rVV10": -0.42, "PBEsol": -0.47, "rev-vdW-DF2": -0.25, "HSE06+D3(BJ)": -0.3}], "agreement": {"margin": 0.05, "all methods": {"on_each_member's_sign": {"agree": 17, "disagree": 5, "too_close_to_tell": 2}, "on_each_pair's_order": {"agree": 219, "disagree": 38, "too_close_to_tell": 19}}, "PBEsol against r²SCAN+rVV10": {"on_each_member's_sign": {"agree": 20, "disagree": 1, "too_close_to_tell": 3}, "on_each_pair's_order": {"agree": 235, "disagree": 19, "too_close_to_tell": 22}, "mean_difference": -0.0367, "mean_absolute_difference_as_percent_of_the_mean_size": 29.7, "mean_absolute_difference_in_changes_between_members_as_percent_of_their_mean_size": 30.1}, "HSE06+D3(BJ) against r²SCAN+rVV10": {"on_each_member's_sign": {"agree": 18, "disagree": 1, "too_close_to_tell": 5}, "on_each_pair's_order": {"agree": 245, "disagree": 10, "too_close_to_tell": 21}, "mean_difference": 0.179, "mean_absolute_difference_as_percent_of_the_mean_size": 31.7, "mean_absolute_difference_in_changes_between_members_as_percent_of_their_mean_size": 22.6}, "rev-vdW-DF2 against r²SCAN+rVV10": {"on_each_member's_sign": {"agree": 19, "disagree": 1, "too_close_to_tell": 3}, "on_each_pair's_order": {"agree": 215, "disagree": 22, "too_close_to_tell": 16}, "mean_difference": -0.0826, "mean_absolute_difference_as_percent_of_the_mean_size": 32.8, "mean_absolute_difference_in_changes_between_members_as_percent_of_their_mean_size": 29.6}}}, {"quantity": "binding per atom, against lone adatoms, in eV", "methods_and_checks": ["Slab DFT in our DFT code, on the lowest flat and heaped clusters that a search with learned potentials and DFT found. Each semilocal method relaxed those, and any hybrid's or VASP's values are single points. A positive binding is a gain. One that breaks or much stretches a bond of the slab counts as reacted, and is used only where no other was found, or where most clusters react. A cluster is heaped if an atom sits on top of others, or stands over 1.2 Å above one and clearly further from the slab, so an upright one counts. Any other is called flat, and can be tilted, puckered or even three-dimensional. Either may be a saddle. This method missed our own marks against measurements. In r²SCAN+rVV10, dimers' binding on metals had a median error of 47% (0.09 eV; always guessing the measured median gives 34%), too strong in 6 of 14, with the right sign in 10 of 11 changes over 0.1 eV. Lone atoms' binding, nearly all on metals, had a median error of 26% (0.53 eV; always guessing the measured median gives 15%), too strong in 21 of 26, with the right sign in 48 of 62 changes over 0.1 eV. Whether the flat cluster of six is the lower gave the observed wetting in 50 of 59 pairs, and wrongly said 'wets' in 9 and 'does not wet' in 0, while guessing that metals alone are wetted gets 50. No nitride, silica or passivated face was among these. The search can miss a form's lowest cluster, and the slab, its mesh or a sheet's cell can be too small. A search of twice the effort from another seed, on 25 random pairs whose surface mostly stays intact, ended over 0.1 eV lower for 8 of 129 structures and as much higher for 1 (by at most 1.2 eV, or 11% of that one's binding against free atoms). It found 6 forms that the first hadn't, and missed 3. With a denser mesh (and a metal one layer thicker) or a wider sheet, the binding per atom of 12 clusters of four against free atoms moved by at most 0.09 eV (2%). Heaped less flat moved by at most 0.11 eV (10% of its mean size), but for one case whose new search missed the lowest heap, by 2.0 eV."], "members": [{"member": "Ag", "r²SCAN+rVV10": 0.96, "PBEsol": 1.08, "rev-vdW-DF2": 0.96, "HSE06+D3(BJ)": 0.93}, {"member": "Al", "r²SCAN+rVV10": 1.16, "PBEsol": 1.28, "rev-vdW-DF2": 1.12, "HSE06+D3(BJ)": 1.19}, {"member": "Au", "note": "Its flat form's atoms differ in height by 1.0 Å, so that form isn't a level layer. Its own record lists doubts.", "r²SCAN+rVV10": 1.09, "PBEsol": 1.23, "rev-vdW-DF2": 1.11, "HSE06+D3(BJ)": 1.08}, {"member": "Bi", "r²SCAN+rVV10": 1.76, "PBEsol": 1.97, "rev-vdW-DF2": 1.88, "HSE06+D3(BJ)": 1.73}, {"member": "Co", "note": "Its flat form's atoms differ in height by 1.1 Å, so that form isn't a level layer. Its own record lists doubts.", "r²SCAN+rVV10": 1.04, "PBEsol": 1.81, "rev-vdW-DF2": 1.57, "HSE06+D3(BJ)": 0.64}, {"member": "Cu", "note": "Its flat form's atoms differ in height by 0.9 Å, so that form isn't a level layer.", "r²SCAN+rVV10": 1.03, "PBEsol": 1.16, "rev-vdW-DF2": 1.06, "HSE06+D3(BJ)": 0.95}, {"member": "Fe", "note": "Its own record lists doubts.", "r²SCAN+rVV10": 0.85, "PBEsol": 1.58, "rev-vdW-DF2": 1.36, "HSE06+D3(BJ)": 0.43}, {"member": "In", "r²SCAN+rVV10": 1.08, "PBEsol": 1.2, "rev-vdW-DF2": 1.06, "HSE06+D3(BJ)": 1.09}, {"member": "Ir", "note": "Its flat form's atoms differ in height by 0.9 Å, so that form isn't a level layer.", "r²SCAN+rVV10": 2.26, "PBEsol": 2.65, "rev-vdW-DF2": 2.43, "HSE06+D3(BJ)": 1.89}, {"member": "Mg", "note": "Its own record lists doubts.", "r²SCAN+rVV10": 0.26, "PBEsol": 0.28, "rev-vdW-DF2": 0.17}, {"member": "Mn", "note": "Its own record lists doubts.", "r²SCAN+rVV10": 0.72, "PBEsol": 1.05, "rev-vdW-DF2": 0.86, "HSE06+D3(BJ)": 0.52}, {"member": "Mo", "note": "Its own record lists doubts.", "r²SCAN+rVV10": 2.18, "PBEsol": 3.34, "rev-vdW-DF2": 3.07, "HSE06+D3(BJ)": 2.02}, {"member": "Nb", "note": "Its own record lists doubts.", "r²SCAN+rVV10": 2.44, "PBEsol": 3.27, "rev-vdW-DF2": 3.05, "HSE06+D3(BJ)": 2.38}, {"member": "Ni", "note": "Its own record lists doubts.", "r²SCAN+rVV10": 1.23, "PBEsol": 1.17, "rev-vdW-DF2": 1.05, "HSE06+D3(BJ)": 0.87}, {"member": "Pt", "note": "Its flat form's atoms differ in height by 0.9 Å, so that form isn't a level layer. Its own record lists doubts.", "r²SCAN+rVV10": 1.23, "PBEsol": 1.29, "rev-vdW-DF2": 1.15, "HSE06+D3(BJ)": 1.05}, {"member": "Re", "note": "Its own record lists doubts.", "r²SCAN+rVV10": 2.95, "PBEsol": 3.58, "rev-vdW-DF2": 3.31, "HSE06+D3(BJ)": 2.54}, {"member": "Rh", "r²SCAN+rVV10": 1.61, "PBEsol": 1.88, "rev-vdW-DF2": 1.75, "HSE06+D3(BJ)": 1.27}, {"member": "Ru", "note": "Its own record lists doubts.", "r²SCAN+rVV10": 2.09, "PBEsol": 2.66, "rev-vdW-DF2": 2.43, "HSE06+D3(BJ)": 1.64}, {"member": "Sb", "r²SCAN+rVV10": 1.77, "PBEsol": 1.96, "rev-vdW-DF2": 1.87, "HSE06+D3(BJ)": 1.72}, {"member": "Sn", "note": "Its flat form's atoms differ in height by 0.8 Å, so that form isn't a level layer. Its own record lists doubts.", "r²SCAN+rVV10": 1.24, "PBEsol": 1.49, "rev-vdW-DF2": 1.38, "HSE06+D3(BJ)": 1.3}, {"member": "Ta", "r²SCAN+rVV10": 3.09, "PBEsol": 3.51, "rev-vdW-DF2": 3.23, "HSE06+D3(BJ)": 2.86}, {"member": "Ti", "r²SCAN+rVV10": 1.3, "PBEsol": 1.79, "rev-vdW-DF2": 1.56, "HSE06+D3(BJ)": 0.97}, {"member": "W", "note": "Its flat form's atoms differ in height by 0.9 Å, so that form isn't a level layer. Its own record lists doubts.", "r²SCAN+rVV10": 2.97, "PBEsol": 3.58, "rev-vdW-DF2": 3.29, "HSE06+D3(BJ)": 2.63}, {"member": "Zn", "r²SCAN+rVV10": 0.32, "PBEsol": 0.36, "rev-vdW-DF2": 0.16}]}, {"quantity": "energy per atom over the bulk metal, in eV", "methods_and_checks": ["Slab DFT in our DFT code, on the lowest flat and heaped clusters that a search with learned potentials and DFT found. Each semilocal method relaxed those, and any hybrid's or VASP's values are single points. A positive binding is a gain. One that breaks or much stretches a bond of the slab counts as reacted, and is used only where no other was found, or where most clusters react. A cluster is heaped if an atom sits on top of others, or stands over 1.2 Å above one and clearly further from the slab, so an upright one counts. Any other is called flat, and can be tilted, puckered or even three-dimensional. Either may be a saddle. This method missed our own marks against measurements. In r²SCAN+rVV10, dimers' binding on metals had a median error of 47% (0.09 eV; always guessing the measured median gives 34%), too strong in 6 of 14, with the right sign in 10 of 11 changes over 0.1 eV. Lone atoms' binding, nearly all on metals, had a median error of 26% (0.53 eV; always guessing the measured median gives 15%), too strong in 21 of 26, with the right sign in 48 of 62 changes over 0.1 eV. Whether the flat cluster of six is the lower gave the observed wetting in 50 of 59 pairs, and wrongly said 'wets' in 9 and 'does not wet' in 0, while guessing that metals alone are wetted gets 50. No nitride, silica or passivated face was among these. The search can miss a form's lowest cluster, and the slab, its mesh or a sheet's cell can be too small. A search of twice the effort from another seed, on 25 random pairs whose surface mostly stays intact, ended over 0.1 eV lower for 8 of 129 structures and as much higher for 1 (by at most 1.2 eV, or 11% of that one's binding against free atoms). It found 6 forms that the first hadn't, and missed 3. With a denser mesh (and a metal one layer thicker) or a wider sheet, the binding per atom of 12 clusters of four against free atoms moved by at most 0.09 eV (2%). Heaped less flat moved by at most 0.11 eV (10% of its mean size), but for one case whose new search missed the lowest heap, by 2.0 eV."], "members": [{"member": "Ag", "r²SCAN+rVV10": 1.46, "PBEsol": 1.38, "rev-vdW-DF2": 1.24}, {"member": "Al", "r²SCAN+rVV10": 1.11, "PBEsol": 1.12, "rev-vdW-DF2": 0.98}, {"member": "Au", "note": "Its flat form's atoms differ in height by 1.0 Å, so that form isn't a level layer. Its own record lists doubts.", "r²SCAN+rVV10": 1.38, "PBEsol": 1.32, "rev-vdW-DF2": 1.18}, {"member": "Co", "note": "Its flat form's atoms differ in height by 1.1 Å, so that form isn't a level layer. Its own record lists doubts.", "r²SCAN+rVV10": 2.26, "PBEsol": 2.46, "rev-vdW-DF2": 2.28}, {"member": "Cu", "note": "Its flat form's atoms differ in height by 0.9 Å, so that form isn't a level layer.", "r²SCAN+rVV10": 1.74, "PBEsol": 1.69, "rev-vdW-DF2": 1.49}, {"member": "Fe", "note": "Its own record lists doubts.", "r²SCAN+rVV10": 2.32, "PBEsol": 2.4, "rev-vdW-DF2": 2.23}, {"member": "Ir", "note": "Its flat form's atoms differ in height by 0.9 Å, so that form isn't a level layer.", "r²SCAN+rVV10": 3.24, "PBEsol": 3.31, "rev-vdW-DF2": 3.1}, {"member": "Mg", "note": "Its own record lists doubts.", "r²SCAN+rVV10": 1.01, "PBEsol": 0.96, "rev-vdW-DF2": 0.84}, {"member": "Mo", "note": "Its own record lists doubts.", "r²SCAN+rVV10": 3.17, "PBEsol": 3.19, "rev-vdW-DF2": 3.09}, {"member": "Nb", "note": "Its own record lists doubts.", "r²SCAN+rVV10": 2.66, "PBEsol": 2.7, "rev-vdW-DF2": 2.64}, {"member": "Ni", "note": "Its own record lists doubts.", "r²SCAN+rVV10": 2.08, "PBEsol": 2.2, "rev-vdW-DF2": 2.02}, {"member": "Pt", "note": "Its flat form's atoms differ in height by 0.9 Å, so that form isn't a level layer. Its own record lists doubts.", "r²SCAN+rVV10": 2.16, "PBEsol": 2.23, "rev-vdW-DF2": 2.1}, {"member": "Re", "note": "Its own record lists doubts.", "r²SCAN+rVV10": 3.87, "PBEsol": 3.96, "rev-vdW-DF2": 3.82}, {"member": "Rh", "r²SCAN+rVV10": 2.66, "PBEsol": 2.83, "rev-vdW-DF2": 2.64}, {"member": "Ru", "note": "Its own record lists doubts.", "r²SCAN+rVV10": 3.25, "PBEsol": 3.43, "rev-vdW-DF2": 3.29}, {"member": "Ta", "r²SCAN+rVV10": 3.27, "PBEsol": 3.21, "rev-vdW-DF2": 3.12}, {"member": "Ti", "r²SCAN+rVV10": 2.05, "PBEsol": 2.11, "rev-vdW-DF2": 2.05}, {"member": "W", "note": "Its flat form's atoms differ in height by 0.9 Å, so that form isn't a level layer. Its own record lists doubts.", "r²SCAN+rVV10": 4.0, "PBEsol": 3.91, "rev-vdW-DF2": 3.77}, {"member": "Zn", "r²SCAN+rVV10": 1.07, "PBEsol": 1.03, "rev-vdW-DF2": 0.78}], "agreement": {"margin": 0.04, "all methods": {"on_each_member's_sign": {"agree": 19, "disagree": 0}, "on_each_pair's_order": {"agree": 159, "disagree": 3, "too_close_to_tell": 9}}, "PBEsol against r²SCAN+rVV10": {"on_each_member's_sign": {"agree": 19, "disagree": 0}, "on_each_pair's_order": {"agree": 161, "disagree": 2, "too_close_to_tell": 8}, "mean_difference": 0.0358, "mean_absolute_difference_as_percent_of_the_mean_size": 3.4, "mean_absolute_difference_in_changes_between_members_as_percent_of_their_mean_size": 9.7}, "rev-vdW-DF2 against r²SCAN+rVV10": {"on_each_member's_sign": {"agree": 19, "disagree": 0}, "on_each_pair's_order": {"agree": 160, "disagree": 3, "too_close_to_tell": 8}, "mean_difference": -0.111, "mean_absolute_difference_as_percent_of_the_mean_size": 5.0, "mean_absolute_difference_in_changes_between_members_as_percent_of_their_mean_size": 10.5}}}]}